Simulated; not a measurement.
{"material": "Fm-3m NiO(100) on I-42d MgGeP₂(001)", "family": "junctions of semiconductors and insulators", "design": {"substrate": "MgGeP2", "film": "NiO", "fit": 1}, "method": "One abrupt interface between two stoichiometric slabs in vacuum, at 0 K, with the film strained to the substrate. Indices are on the axes of each space group's standard setting. Each crystal was relaxed beforehand in r²SCAN+rVV10 in VASP. The learned potential PET-MAD ranked its faces and endings, and with D3 chose the arrangement, and but for magnetic metals and some other magnets set the film's thinning and inner displacements and each slab's far face, which DFT holds as they are. r²SCAN+rVV10 in our DFT code (PAW, 480 eV, dipole correction) relaxed up to 6 Å on each side of the interface, and the same atoms of each slab alone, for up to three pairs of endings. The values are those of the pair with the highest work of separation less the cost of its two cuts, which is the potential's less what the bare slabs gain in DFT. Band edges are those of the unstrained bulk crystals in HSE06, plus any spin–orbit shift from r²SCAN in VASP, lined up by the atoms' potentials in each slab's middle, and followed to the interface along any field there.", "check_against_measurements": {"summary": "The valence offsets were compared with published measurements on 103 pairs, whatever face was measured, and the conduction offsets on 40, many of them derived from measured gaps. They were 0.91 and 0.93 eV off (root mean square). Half of the valence offsets were within 0.38 eV, but 19 missed by over 1 eV, and the worst by 3.9 eV. Sorted afterwards, those with a face that is said to be made neutral by a partly filled plane, or with a warning of a field, did no better than predicting no change, and those with a gap of over 6 eV were about 1.2 eV off. The work and the dipole are unchecked. About a fifth of the library was added after this comparison: most of its magnets, ordered alloys and semimetals, every crystal of over 24 atoms, and those with Pr, Nd or a noble gas.", "properties": {"valence offset": {"bar": "missed, with a mean error in a change of 0.92 eV, against a bar of 0.35 and 1.76 for predicting no change", "least_change_taken_as_resolved": "0.95 eV"}, "conduction offset": {"bar": "missed, with a mean error in a change of 0.70 eV, against a bar of 0.35 and 1.42 for predicting no change", "least_change_taken_as_resolved": "0.95 eV"}}}, "known_limit": "Our DFT code often warns that a k-mesh, which is shifted off Γ, lacks the crystal's symmetry. For 107 bulk crystals with that warning, the HSE06 gaps were within 0.1 eV of VASP's. Its effect on the slabs is untested.", "warnings": ["HSE06 can miss a magnet's gap by over 1 eV. It makes those of iron(III)'s and chromium(III)'s oxides too wide, and those of manganese(II)'s compounds too narrow.", "Nothing tests how far the two crystals would react in time, or whether this interface could be grown. Other faces, endings or oxygen contents can give very different values."], "caution": "Some of these results are doubtful; see the notes after them.", "substrate": {"formula": "MgGeP2", "space_group": "I-42d", "lattice_lengths_A": [5.746, 5.746, 10.588], "face": "(001)", "cells_in_the_ending": 1, "outer_planes_before_relaxing": "P, MgGe at 1.3 Å, P₂ at 2.6 Å (the cut goes through a plane of P₂, and leaves it partly filled, with P)", "on_the_relaxed_bare_face": "each element's outermost atom lies at a depth of 0.0 Å for P, 0.9 Å for Ge and 1.0 Å for Mg", "hse06_gap_eV": 2.09, "r2scan_rvv10_gap_without_spin_orbit_coupling_eV": 1.67, "spin_orbit_coupling_included": true, "bare_ionisation_energy_eV": 5.58, "bare_electron_affinity_eV": 3.5}, "film": {"formula": "NiO", "space_group": "Fm-3m", "lattice_lengths_A": [4.149, 4.149, 4.149], "face": "(100)", "cells_in_the_ending": 1, "outer_planes_before_relaxing": "Ni₂O₂, Ni₂O₂ at 2.1 Å", "on_the_relaxed_bare_face": "each element's outermost atom lies at a depth of 0.0 Å for O and 0.0 Å for Ni", "space_group_note": "The group is that without the spins. The cell was relaxed in a magnetic order of lower symmetry.", "note": "The lattice lengths are the unstrained crystal's, and the bare levels the strained film's.", "hse06_gap_eV": 4.63, "r2scan_rvv10_gap_without_spin_orbit_coupling_eV": 2.4, "spin_orbit_coupling_included": false, "bare_ionisation_energy_eV": 6.02, "bare_electron_affinity_eV": 1.4}, "fit": "2 cells of NiO(100) on 1 of MgGeP₂(001), with [011] along [100], in 33.0 Å² and 100 atoms; the film is strained by −2.0% and −2.2% in the plane and +1.3% along its normal", "values": {"valence_offset_eV": -1.05, "conduction_offset_eV": 1.5, "work_of_separation_J_per_m2": 1.07, "shortest_distance_across_A": 2.01, "interface_dipole_eV": -0.61, "alignment": "straddling (type I), with the lower conduction edge in MgGeP₂ and the higher valence edge in MgGeP₂"}, "standard_errors": {}, "definitions": {"valence_offset_eV": "The film's valence edge less the substrate's.", "conduction_offset_eV": "The film's conduction edge less the substrate's.", "work_of_separation_J_per_m2": "The energy to part the interface into two relaxed slabs, with the film still strained.", "shortest_distance_across_A": "The shortest distance between an atom of the substrate and one of the film.", "interface_dipole_eV": "How far joining raises the film's levels against the substrate's, from where a common vacuum level puts them."}, "search": ["the learned potential PET-MAD, with D3's dispersion, relaxed 32 placings, and has a work of separation of 0.55 J/m² for this one", "MgGeP₂ ends, before relaxing and in one cell of its face, in P, MgGe at 1.3 Å, P₂ at 2.6 Å (the cut goes through a plane of P₂, and leaves it partly filled, with P)", "NiO ends, before relaxing and in one cell of its face, in Ni₂O₂, Ni₂O₂ at 2.1 Å", "the potential has no spin, and was given Mg in place of Ni"], "other_endings": [], "bonding": "shortest distance across 2.01 Å (O–Mg, the film's atom first); contacts within 1.17 times their covalent radii and 0.7 Å of both atoms' shortest: O–Mg 3.0 per nm² at 2.01 Å, Ni–P 3.0 per nm² at 2.31 Å", "magnetism": ["bulk NiO is antiferromagnetic, with 1.6 µB on Ni, which came lowest from 3 collinear starts in VASP's r²SCAN before it was relaxed, by 170 meV for each magnetic atom; longer and non-collinear orders weren't tried, and the real crystal's may differ", "in our DFT code's spheres, which differ from VASP's, its magnetic atoms nearest the interface have 1.5 µB on Ni, against 1.5 µB on Ni at the bare face; inside the slab they have 1.6 µB on Ni", "NiO's cells are counted as magnetic ones, and its slab's moments needn't cancel", "with spins started as in the bulk, the joined cell has 0.0 µB, and its parts 0.0"], "moments_of_the_structures_atoms_bohr_magnetons": [0.0, 0.0, 0.0, 0.0, 0.0, 0.0, 0.0, 0.0, 0.0, 0.0, 0.0, 0.0, 0.0, 0.0, -0.0, 0.0, 0.0, 0.0, 0.0, 0.0, 0.01, -0.0, 0.01, 0.01, 0.01, 0.0, -0.0, 0.03, 1.54, 0.06, -1.55, -0.06, 1.56, -0.03, -1.56, 0.03, 1.55, -0.0, -1.55, 0.0, 1.55, -0.0, -1.55, 0.0, 1.55, -0.0, -1.55, -0.0, 1.55, 0.0, -1.55, 0.0, 1.55, 0.03, -1.55, 0.01, 1.52, -0.03, -1.55, -0.03, 1.46, -0.06, -1.52, 0.01, 1.54, 0.06, -1.55, -0.06, 1.56, -0.03, -1.56, 0.03, 1.55, -0.0, -1.55, 0.0, 1.55, -0.0, -1.55, 0.0, 1.55, -0.0, -1.55, 0.0, 1.55, 0.0, -1.55, -0.0, 1.54, -0.01, -1.54, 0.01, 1.55, 0.03, -1.54, -0.03, 1.52, -0.05, -1.5, 0.06], "structure": {"cell_A": [[5.746, 0.0, 0.0], [0.0, 5.746, 0.0], [0.0, 0.0, 51.2]], "symbols": "P Mg Ge P P Mg Ge P P Mg Ge P P Mg Ge P P Mg Ge P P Mg Ge P P Mg Ge P Ni O Ni O Ni O Ni O Ni O Ni O Ni O Ni O Ni O Ni O Ni O Ni O Ni O Ni O Ni O Ni O Ni O Ni O Ni O Ni O Ni O Ni O Ni O Ni O Ni O Ni O Ni O Ni O Ni O Ni O Ni O Ni O Ni O Ni O Ni O Ni O", "substrate_atoms": 28, "positions_from_the_learned_potential_A": [[1.78, 5.03, 6.77], [2.58, 3.06, 8.06], [0.43, 5.41, 8.42], [1.27, 1.48, 9.56], [4.48, 4.21, 9.45], [2.94, 0.01, 10.8], [5.73, 2.87, 10.91], [4.31, 1.6, 12.21], [1.46, 4.16, 12.16], [0.0, 0.0, 13.51], [2.87, 2.87, 13.51], [4.14, 4.31, 14.84], [1.61, 1.44, 14.84], [0.0, 2.87, 16.16], [2.87, 0.0, 16.16], [1.44, 4.48, 17.48], [4.31, 1.26, 17.48], [2.87, 2.87, 18.81], [0.0, 0.0, 18.81], [1.32, 1.37, 20.19], [4.46, 4.33, 20.11], [2.93, 5.67, 21.6], [5.7, 2.85, 21.36], [4.18, 1.78, 22.75], [1.21, 4.14, 22.96], [0.38, 0.69, 23.83], [3.49, 3.68, 23.95], [1.42, 2.89, 24.77], [0.87, 3.74, 44.42], [5.17, 2.31, 44.43], [0.87, 0.87, 44.42], [5.17, 5.18, 44.43], [5.17, 2.31, 42.29], [0.87, 0.87, 42.27], [5.17, 5.18, 42.29], [0.87, 3.74, 42.27], [0.87, 0.87, 40.17], [5.18, 5.18, 40.15], [0.87, 3.74, 40.17], [5.18, 2.31, 40.15], [5.18, 5.18, 38.03], [0.87, 3.74, 38.03], [5.18, 2.31, 38.03], [0.87, 0.87, 38.03], [0.87, 3.74, 35.93], [5.18, 2.3, 35.93], [0.87, 0.86, 35.93], [5.18, 5.17, 35.93], [5.18, 2.3, 33.83], [0.87, 0.86, 33.83], [5.18, 5.17, 33.83], [0.87, 3.73, 33.83], [0.86, 0.86, 31.68], [5.18, 5.17, 31.73], [0.87, 3.73, 31.68], [5.17, 2.3, 31.72], [5.18, 5.16, 29.54], [0.86, 3.73, 29.6], [5.17, 2.3, 29.54], [0.86, 0.86, 29.59], [0.87, 3.73, 27.29], [5.16, 2.29, 27.45], [0.87, 0.87, 27.47], [5.17, 5.18, 27.4], [3.74, 3.74, 44.42], [2.3, 2.31, 44.43], [3.74, 0.87, 44.42], [2.3, 5.18, 44.43], [2.3, 2.31, 42.29], [3.74, 0.87, 42.27], [2.3, 5.18, 42.29], [3.74, 3.74, 42.27], [3.74, 0.87, 40.17], [2.3, 5.18, 40.15], [3.74, 3.74, 40.17], [2.3, 2.31, 40.15], [2.3, 5.18, 38.03], [3.74, 3.74, 38.03], [2.3, 2.31, 38.03], [3.74, 0.87, 38.03], [3.74, 3.74, 35.93], [2.3, 2.3, 35.93], [3.74, 0.86, 35.93], [2.3, 5.17, 35.93], [2.3, 2.3, 33.83], [3.74, 0.86, 33.83], [2.3, 5.17, 33.83], [3.74, 3.73, 33.83], [3.74, 0.86, 31.68], [2.3, 5.17, 31.72], [3.74, 3.73, 31.68], [2.3, 2.29, 31.72], [2.3, 5.16, 29.55], [3.74, 3.74, 29.59], [2.3, 2.3, 29.56], [3.74, 0.85, 29.6], [3.73, 3.73, 27.39], [2.31, 2.28, 27.5], [3.73, 0.86, 27.45], [2.3, 5.18, 27.45]], "relaxed_positions_A": [[1.78, 5.03, 6.77], [2.58, 3.06, 8.06], [0.43, 5.41, 8.42], [1.27, 1.48, 9.56], [4.48, 4.21, 9.45], [2.94, 0.01, 10.8], [5.73, 2.87, 10.91], [4.31, 1.6, 12.21], [1.46, 4.16, 12.16], [0.0, 0.0, 13.51], [2.87, 2.87, 13.51], [4.14, 4.31, 14.84], [1.61, 1.44, 14.84], [0.0, 2.87, 16.16], [2.87, 0.0, 16.16], [1.44, 4.48, 17.48], [4.31, 1.26, 17.48], [2.87, 2.87, 18.81], [0.0, 0.0, 18.81], [1.32, 1.37, 20.18], [4.46, 4.29, 20.19], [2.86, 5.68, 21.67], [5.71, 2.76, 21.48], [4.26, 1.62, 22.94], [1.18, 4.1, 23.03], [-0.37, -0.18, 24.6], [3.45, 3.48, 24.09], [1.36, 2.82, 24.82], [0.94, 3.85, 44.03], [5.25, 2.42, 44.04], [0.94, 0.98, 44.03], [5.25, 5.29, 44.03], [5.25, 2.42, 41.9], [0.94, 0.98, 41.88], [5.25, 5.29, 41.9], [0.94, 3.85, 41.88], [0.94, 0.98, 39.77], [5.25, 5.29, 39.75], [0.94, 3.85, 39.77], [5.25, 2.42, 39.75], [5.25, 5.29, 37.64], [0.94, 3.85, 37.64], [5.25, 2.42, 37.64], [0.94, 0.98, 37.64], [0.94, 3.85, 35.54], [5.25, 2.41, 35.54], [0.94, 0.98, 35.54], [5.25, 5.28, 35.54], [5.25, 2.41, 33.43], [0.94, 0.97, 33.43], [5.25, 5.28, 33.43], [0.94, 3.84, 33.43], [0.94, 0.96, 31.33], [5.25, 5.28, 31.34], [0.94, 3.84, 31.33], [5.25, 2.4, 31.34], [5.26, 5.26, 29.26], [0.93, 3.86, 29.24], [5.26, 2.41, 29.21], [0.93, 0.94, 29.21], [0.99, 3.81, 26.88], [5.24, 2.42, 27.18], [0.98, 1.01, 27.11], [5.28, 5.37, 26.6], [3.81, 3.85, 44.03], [2.37, 2.42, 44.04], [3.81, 0.98, 44.03], [2.37, 5.29, 44.03], [2.37, 2.42, 41.9], [3.81, 0.98, 41.88], [2.37, 5.29, 41.9], [3.81, 3.85, 41.88], [3.81, 0.98, 39.77], [2.37, 5.29, 39.75], [3.81, 3.85, 39.77], [2.37, 2.42, 39.75], [2.38, 5.29, 37.64], [3.81, 3.85, 37.64], [2.38, 2.42, 37.64], [3.81, 0.98, 37.64], [3.81, 3.85, 35.54], [2.38, 2.41, 35.54], [3.81, 0.98, 35.54], [2.38, 5.28, 35.54], [2.38, 2.41, 33.43], [3.81, 0.97, 33.43], [2.38, 5.28, 33.43], [3.81, 3.84, 33.43], [3.81, 0.96, 31.33], [2.38, 5.27, 31.34], [3.81, 3.84, 31.33], [2.38, 2.4, 31.34], [2.37, 5.26, 29.18], [3.84, 3.87, 29.2], [2.38, 2.41, 29.26], [3.84, 0.94, 29.23], [3.83, 3.85, 27.07], [2.43, 2.4, 27.3], [3.82, 0.98, 27.15], [2.4, 5.29, 27.13]], "largest_force_eV_per_A": 0.039}, "notes_on_the_results": {"warnings": ["MgGeP₂'s bare levels, and so the dipole, are those of its partly filled plane, and may be far from a real surface's. So may the line-up, where the crystals hardly bond.", "The joined cell has rearranged, moving an atom of P in MgGeP₂ by 1.5 Å, and another search could end elsewhere.", "The crystals have begun to react or mix, and the values include that. These atoms have lost at least half of their shortest bonds to their own crystal, and are bonded to the other: 1 P of MgGeP₂ (from Mg to Ni).", "Alone, the slab of MgGeP₂ has rearranged, moving an atom of P by 1.6 Å, much as in the joined cell. Its bare levels are that slab's, and the work is measured against it."]}, "run_times": ["structure search with the learned potential PET-MAD and D3 (100 atoms): 176 s on 16 vCPUs (Intel Xeon).", "r²SCAN+rVV10 potentials and edges of a bulk crystal in our DFT code, 2 runs (4 to 8 atoms): 5 to 7 s each on 16 vCPUs (AMD EPYC).", "HSE06 band edges of a bulk crystal in our DFT code, 2 runs (4 to 8 atoms): 9 to 10 s each on 16 vCPUs (AMD EPYC).", "r²SCAN+rVV10 relaxation of a slab in our DFT code, 4 runs (28 to 100 atoms): 27 to 2,486 s each on 16 vCPUs (AMD EPYC, Intel Xeon).", "r²SCAN+rVV10 single point of a slab in our DFT code, 3 runs (28 to 100 atoms): 52 to 246 s each on 16 vCPUs (AMD EPYC, Intel Xeon)."]}